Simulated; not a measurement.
{"reaction": "TiBr4 + GeH3 → TiBr3 + GeH3Br", "what": "Abstraction in the gas: GeH3 takes Br from Ti.", "about": "One reaction of two uncharged molecules in the gas. The first is a precursor for atomic layer or chemical vapour deposition, a fragment of one or the product of its earlier exchanges, and the other a co-reactant, etchant, by-product or radical that it may meet. Such reactions run where doses overlap, and are only analogues of those on a surface. The reaction was listed by rule, so the same pair may react faster in another way, and its molecules may never have been made. Each is taken as a monomer, though some, such as BH3 and many of Al's, dimerise. Formulas show which atoms are joined, and no multiple bonds.", "method": {"program": "PySCF 2.15.1, in Gaussian basis sets with density fitting. Elements beyond Kr have scalar-relativistic core potentials, and lighter ones no relativity.", "search": "The learned potential OrbMol-v2 searched each molecule's shapes, conformers and spins. It sought the path from random guesses with the bonds half made, and by drawing the free molecules together, and followed each saddle down on both sides. Isomers of one complex are taken to interconvert freely.", "structures": "The lowest few forms of each molecule and the lowest path's saddles were relaxed in ωB97X-D3(BJ), in def2-TZVP with def2-SVP on C and H. So were that path's intermediates, and the reactants' complex and the deepest one where the potential binds them by over 34 kJ/mol, in one whole spin. That functional also gave the harmonic vibrations (by finite differences), the dipoles, the Mayer bond orders and the Hirshfeld charges, whose free atoms are spherical, spin-restricted Hartree–Fock ones.", "energies": "Single points on those structures in def2-TZVPD, with no counterpoise correction. ωB97M-V is the main method, and each molecule has the spin that is lowest in it. Open shells are unrestricted, and so is a singlet saddle, pair's complex or molecule with a partly filled d shell, where ωB97X-D3(BJ) finds that lower. Those states were tested for stability only in that functional, from which the others start. The d⁰ molecules of Cr, Ru and Os were tested too, unless a doubt says otherwise, but are taken as open shells only where all four functionals prefer that by 8 kJ/mol or more, since exact exchange favours it. Other singlet molecules are restricted and untested. r²SCAN has no exact exchange, and usually puts barriers too low. Spin–orbit coupling is left out, but for the levels of free O, OH and halogen atoms, which are from separate first-order PBE0 runs in our DFT code.", "CCSD(T)": "On restricted Hartree–Fock orbitals with a frozen core, in def2-TZVPP, plus MP2's change on going to def2-QZVPP. It isn't extrapolated to a complete basis. Transition metals' outer s and p shells, and the d shells of Ga to Br and In to I, are correlated in these valence bases with no counterpoise correction, which overbinds their saddles and complexes (by up to 26 kJ/mol, or 39%, in a few tests in MP2).", "thermal_terms": "Ideal gases at 1 bar, of rigid rotors with unscaled harmonic vibrations, each in one conformer. The entropy of modes under about 100 cm⁻¹ is damped by Grimme's formula. All the methods share these terms.", "rates": "Transition-state theory from the free reactants over each saddle, with Eckart's tunnelling. That is in series with their meeting, as hard spheres 5 Å across, and with the products' parting, by detailed balance with such a meeting (or for a single product, with its falling apart at kT/h). They're forward rates, in the limit of high pressure, with any complex in a steady state. An error of 10 kJ/mol changes one eightfold at 300 °C. The shared entropies' error can be tenfold too, and isn't in the spread."}, "known_errors": ["Against measurements on small molecules, ωB97M-V missed three of our five marks. Its reaction enthalpies are off by 7 kJ/mol on average (8%) in 27 cases with no transition metal, which passed, and by 20 (24%) in 14 with one, which missed. Its 16 rates of abstraction are off threefold on average, which passed. Its 12 other rates are off twentyfold, and their changes between like cases by 106%, which missed. The worst are its only two of transition metals: Ti(NMe2)4 with NH3 is ten million times too slow, for no known reason, and Fe(CO)4 with H2, which changes spin, 20,000 times too fast. Its 20 activation energies are off by 7 kJ/mol (42%), which missed. In that order CCSD(T), which lacks that Ti case, is off by 6%, 16%, elevenfold, eightfold and 21%. Four more cases have no calculated rate. Nearly all the rates are of silanes and germanes, and none is of Mo, W, Ru, Rh or Ir, nor of an exchange between centres, a silylation, an addition to an oxo or a transfer of O.", "In 47 random cases with a rate, most of them small, a separate search from other random starts gave one over ten times higher in 1 (2%), by 300,000 times, and over ten times lower in 2.", "DFT refines only the potential's lowest saddle for a stage, unless that fails. "], "molecules": {"TiBr4": {"spin": "singlet", "reacting_bonds": ["Ti–Br 2.30 Å, order 1.24"], "dipole_D": 0.0, "symmetry_number": 12}, "GeH3": {"spin": "doublet", "dipole_D": 0.02, "symmetry_number": 3}, "TiBr3": {"spin": "doublet", "dipole_D": 0.01, "symmetry_number": 6}, "GeH3Br": {"spin": "singlet", "reacting_bonds": ["Ge–Br 2.30 Å, order 1.01"], "charges_e": ["Ge +0.30"], "dipole_D": 1.96, "symmetry_number": 3}}, "reaction_enthalpy_at_298_K_kJ_mol": {"ωB97M-V": -73.5, "PW6B95-D3(BJ)": -54.0, "PBE0-D3(BJ)": -48.7, "r²SCAN-D4": -10.0, "CCSD(T)": -37.0, "range": "63.5 kJ/mol, 142% of their mean size", "signs": "agree"}, "of_which_zero_point_kJ_mol": 7.0, "reaction_entropy_at_298_K_J_mol_K": 20.8, "ωB97M-V_reaction_free_energy_at_1_bar_kJ_mol": {"100 °C": -81.5, "200 °C": -83.8, "300 °C": -86.2, "400 °C": -88.5}, "paths": [{"whole_spin": "doublet", "tries": 64, "path": "The lowest found. A lower one may exist.", "stages": [{"no_barrier": "On the potential the free reactants can fall together into the products' complex with no barrier. ωB97X-D3(BJ) single points at 15 places on that approach, from +2 to -161 kJ/mol over those molecules in their lowest spins, show none over 4 kJ/mol, though one between two of them wouldn't show, and that functional and basis tend to bind more than ωB97M-V does."}], "lowest_complexes_found": [{"what": "the products' complex", "enthalpy_over_the_free_reactants_at_298_K_kJ_mol": {"ωB97M-V": -130.9, "PW6B95-D3(BJ)": -111.2, "PBE0-D3(BJ)": -104.6, "r²SCAN-D4": -54.6, "range": "76.3 kJ/mol, 76% of their mean size", "signs": "agree"}, "entropy_at_298_K_J_mol_K": -125.4, "parting": ["Ti–Br 2.58 Å, order 0.52"], "forming": ["Ge–Br 2.37 Å, order 0.79"], "charge_on_the_first_reactants_atoms_e": -0.27, "spin_on_them": 0.99}, {"what": "the reactants' complex", "enthalpy_over_the_free_reactants_at_298_K_kJ_mol": {"ωB97M-V": -4.6, "PW6B95-D3(BJ)": -8.6, "PBE0-D3(BJ)": -6.7, "r²SCAN-D4": -2.5, "range": "6.1 kJ/mol, of values near zero", "signs": "agree"}, "entropy_at_298_K_J_mol_K": -100.2, "parting": ["Ti–Br 2.30 Å, order 1.21"], "forming": ["Ge–Br 3.69 Å, order 0.02"], "charge_on_the_first_reactants_atoms_e": 0.02, "spin_on_them": 0.03}]}], "rates": {"no_saddle": "The methods enter only by the reaction's free energy, so their agreement says nothing of the rate's error.", "°C": [100, 200, 300, 400], "log10_rate_constant_cm3_per_molecule_and_s": {"hard spheres": [-9.6, -9.5, -9.5, -9.4]}, "ωB97M-V_log10_chance_per_collision": [0.0, 0.0, 0.0, 0.0], "ωB97M-V_limited_at_300_°C_by": "the reactants' meeting, so this is only a ceiling, and the need to line up can make the real rate far lower"}, "run_times": ["search over shapes, conformers and spins, with the learned potential OrbMol-v2, 4 runs (4 to 5 atoms): 11 to 21 s each on 4 vCPUs (AMD EPYC, Intel Xeon).", "ωB97X-D3(BJ) relaxations and vibrations, and single points in four functionals, in PySCF (5 atoms): 581 s on 8 vCPUs (AMD EPYC).", "ωB97X-D3(BJ) relaxations and vibrations, and single points in four functionals, in PySCF, 2 runs (4 to 5 atoms): 32 to 64 s each on 4 vCPUs (AMD EPYC).", "ωB97X-D3(BJ) relaxations and vibrations, and single points in four functionals, in PySCF (4 atoms): 780 s on 16 vCPUs (AMD EPYC).", "search for a reaction's path, with the learned potential OrbMol-v2 (9 atoms): 116 s on 16 vCPUs (AMD EPYC).", "ωB97X-D3(BJ) single points along a path, in PySCF (9 atoms): 3,085 s on 16 vCPUs (AMD EPYC).", "ωB97X-D3(BJ) relaxation of a complex, its vibrations, and single points in four functionals, in PySCF, 2 runs (9 atoms): 2,510 to 3,473 s each on 16 vCPUs (AMD EPYC).", "CCSD(T) in a triple-zeta basis, and MP2 in that and a quadruple-zeta one, in PySCF, 2 runs (4 to 5 atoms): 996 to 1,640 s each on 16 vCPUs (AMD EPYC).", "CCSD(T) in a triple-zeta basis, and MP2 in that and a quadruple-zeta one, in PySCF, 2 runs (4 to 5 atoms): 65 to 83 s each on 4 vCPUs (AMD EPYC, Intel Xeon)."]}